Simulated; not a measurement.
{"formula": "Cs4GeO4", "space_group": "P-1", "property": "orbital make-up of the electronic states", "method": {"name": "r²SCAN, with Löwdin's projections of the states", "program": "our DFT code", "known_error": "In our tests on 61 crystals, our DFT code and VASP agreed within 0.05 eV on a centre and 1 point on a share nine times in ten, but another choice of orbitals often changes a share by 10 to 60% of itself, and typically moves a centre by 0.1 eV, or by 0.3 for an early metal's d and 0.7 for a metal's p."}, "notes": ["Our DFT code projects the states on free atoms' orbitals, made orthogonal by Löwdin's method, and our own script averages over energy, so counts and shares are approximate.", "A shell's centre is the mean energy of the middle 80% of its filled states, over all its element's atoms, and its marks are the means around their 10% and 90% points. Its count includes its share of the bonds, so a formally empty shell has one too.", "What a shell has below the lowest energy that is counted, as in the 2s bands of N, O and F, is left out, so its count can be short.", "Energies are from the valence-band top, and states are counted down to −12 eV, or −17 for Cs 5p and Ge 4s. A shell may have gaps between its marks, so its centre is a mean and needn't be a level. Weight in a distant band can pull a mark far out, and the centre too.", "The shares of the highest filled and the lowest empty state are means over any states that are degenerate with them. Those within 0.3 eV can differ, since a flatter band nearby can outweigh that state.", "The empty d shell of Cs isn't projected on, so the other atoms' shares take in part of that weight.", "These states are calculated without spin–orbit coupling, which would split Cs 5p.", "The remaining notes are on the crystal's structure and ground state.", "The gap in r²SCAN is typically 20 to 30% too narrow, by our tests."], "caution": "Some of these results are doubtful; see the notes after them.", "values": {"filled_shells": {"Cs 5p": {"electrons_per_atom": 5.9, "centre_eV": -7.77, "lower_mark_eV": -8.5, "upper_mark_eV": -7.0}, "Ge 4s": {"electrons_per_atom": 0.6, "centre_eV": -5.38, "lower_mark_eV": -6.4, "upper_mark_eV": -5.3}, "Ge 4p": {"electrons_per_atom": 1.0, "centre_eV": -2.59, "lower_mark_eV": -4.3, "upper_mark_eV": -2.2}, "O 2p": {"electrons_per_atom": 5.2, "centre_eV": -1.05, "lower_mark_eV": -3.6, "upper_mark_eV": -0.2}}, "shares_within_0.3_eV_of_the_valence_band_top_percent": {"O 2p": 95, "the rest": 5}, "shares_within_0.3_eV_of_the_conduction_band_bottom_percent": {"O 2p": 3, "Ge 4p": 1, "the rest": 97}, "shares_of_the_highest_filled_state_percent": {"O 2p": 96, "the rest": 4}, "shares_of_the_lowest_empty_state_percent": {"O 2p": 1, "Ge 4p": 1, "the rest": 98}}, "structure": {"cell": {"a": 7.012, "b": 6.992, "c": 10.274, "alpha": 77.85, "beta": 74.27, "gamma": 68.23}, "sites": [["Cs", "2i", 0.131, 0.1952, 0.3641], ["Cs", "2i", 0.1147, 0.8048, 0.1397], ["Cs", "2i", 0.3122, 0.298, -0.0135], ["Cs", "2i", 0.3952, 0.2937, 0.6023], ["Ge", "2i", 0.3284, 0.7815, 0.758], ["O", "2i", 0.1051, 0.7189, 0.8618], ["O", "2i", 0.2571, 0.9146, 0.6008], ["O", "2i", 0.3747, 0.9577, 0.8387], ["O", "2i", 0.4454, 0.4439, 0.2667]], "relaxed_in": "r²SCAN", "starting_structure": "a guess, made by putting other elements into another crystal's structure, and relaxing or resizing it with learned potentials"}, "ground_state": {"method": "r²SCAN", "program": "our DFT code", "energy_above_hull_meV_per_atom": 0, "magnetic_order": "none"}, "notes_on_the_results": {"notes": ["The highest energy at which Cs 5p holds most of the states is −6.91 eV, and the next band begins 1.45 eV above that.", "The rest of the states lies in shells that aren't named, such as most elements' outer s, or in no orbital, as between the atoms. At the conduction-band bottom it is so large that the named shells are a poor description. Most metals' empty p shells aren't projected on, so their neighbours' counts and shares take in part of that weight.", "The remaining notes are on the crystal's structure and ground state.", "The crystal's relaxation moved far from the starting structure."]}, "run_times": {"this_property": ["Our DFT code, r²SCAN single point with density of states (18 atoms, 48 k-points, 486-point k-mesh for the density of states): 2.6 min on 16 vCPUs (Intel Xeon)."]}}